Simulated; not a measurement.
{"property": "local vibrational modes of a defect", "host": "monoclinic ZrO₂", "formula": "ZrO2", "defect": "an interstitial N", "symbol": "N_i", "charge": "+3", "space_group_of_the_host": "P2_1/c", "series": ["Local modes of an interstitial atom in monoclinic ZrO₂", "Local modes of N_i in monoclinic ZrO₂, by charge", "Local modes of N_i(+3) across hosts"], "method": "Every value is calculated by DFT, and not measured, in the plane-wave PAW program VASP 6.6.1, and is in the meta-GGA r²SCAN unless it's under another method's name. The cell has 72 sites, on the lattice of r²SCAN in our DFT code, with one mean-value k-point, a cutoff of 500 eV and the PAW files N_GW_new, O_GW_new and Zr_sv_GW. Its charge has a uniform background, and its forces no correction for that. Each run began with a rough one in PBEsol, from neutral atoms, whose mismatch in charge can set off a BRMIX warning there. The form and spin that it starts from were the lowest at this charge in HSE06, in a search of many sites, shapes and spins in our DFT code, in which this charge is stable for some Fermi levels. That leaves out states whose carrier spreads into the host's bands. Such a search misses a lower form in about 4% of cases. r²SCAN relaxed that start, and moved the light atom (N#1) by ±0.02 Å along three axes. The other force constants began as the perfect supercell's in r²SCAN, with guessed springs for new bonds. Those that a local mode needs were then calculated, by further moves along it, until at least 95% of it lay along calculated moves. That analysis is by our own code. To compare methods, the screened hybrid HSE06 and the GGAs PBEsol and RPBE were each set to relax the defect in that cell, and to move it there along the highest of those modes, up to three (only the highest of a degenerate set), allowing for a small change in their shape. All keep that one lattice. Each method's own would change its values. There is no dispersion term, spin–orbit coupling, temperature or zero-point expansion of the lattice.", "lab_check": "For modes of heavier atoms, r²SCAN passed a check against 45 measured lines in semiconductors, with none in an oxide. It found no mode for one. Its harmonic values of the rest were 2.0% off on average and 9% at worst, and its changes between defects in one host were 8% off, with the right sign in 269 of the 270 that were over 3%. HSE06 was about 2% off, and PBEsol and RPBE 3 to 4% too low. Over both H and heavier atoms, 45 isotope shifts were 4.6% off. Most of the measured lines were read in abstracts, reviews and tables, and no mode in a gap of the host's bands was among them.", "known_error": "In 95 defects in oxides, nitrides and other crystals with wide gaps, a cell of about twice this size changed local modes by 0.5% on average and 2.6% at most, but for one that relaxed otherwise. A 2×2×2 k-mesh changed those of about 120 defects by 0.2% on average and 3% at most. Harder PAW files at 950 eV changed 115 defects' modes by 0.5% on average and 7% at most. Moving every atom changed three defects' by at most 0.2%. A mode near a band's edge can count as local in one cell and not in another, and one can be missed if it's weakly localised, above all in a gap, or if it lies mostly on a displaced neighbour. Under 1,000 cm⁻¹ HSE06's values, which come from its forces, are now and then rough. ", "definitions": "A local mode here lies outside the perfect crystal's phonon bands (over 1% above their top, or in a gap and 2.5% clear of them), and has at least 30% of its kinetic energy on the light atoms and their neighbours. The defect's other atoms may have modes of their own, which are given apart, and only where they were calculated and lie over 2% above the bands. The point group is that of the atoms within about 3 Å of the defect, to 0.05 Å. Modes that it makes degenerate are given as one, at their mean, since the cell's shape and its k-points can split them, and can lower the point group too. Wavenumbers are harmonic unless they're called anharmonic, and are for each element's commonest isotope. Whether a mode shows in infrared absorption or Raman scattering isn't calculated. A light atom's force constants and own wavenumbers are with every other atom held, along its three principal axes, and aren't lines of a spectrum. Its quartiles are those of the wavenumbers among which its kinetic energy along that axis is shared once all atoms move. Inside the host's bands these are rough, since they rest mostly on the perfect crystal's force constants, and are no sharp lines. A small v is a vacancy.", "structure_in_r²SCAN": {"shape": "One N lies between the sites, with 2 O at 1.26 to 1.28 Å and 2 Zr at 2.46 to 2.69 Å.", "point_group": "C1", "atoms_Å": {"N#1": "0.000 0.000 0.000", "O#2": "0.284 0.877 -0.860", "O#3": "0.649 -1.077 -0.216", "Zr#4": "-1.308 0.384 2.046", "Zr#5": "2.434 -0.010 -1.150"}, "largest_force_left_eV/Å": 0.007}, "electrons_in_r²SCAN": {"net_spin_μB": 0, "least_gap_within_one_spin_at_the_k_point_eV": 1.38, "energies_of_other_net_spins_above_it_unrelaxed_eV": {"2 μB": 1.75}}, "top_of_the_host's_phonon_bands_in_r²SCAN": "806 cm⁻¹, from the force constants of a perfect cell of 144 sites. Those lack the long-range field of the longest longitudinal optical waves, which may lie higher, or in a gap. Without that field a gap among the optical bands can also close, and a mode in it then isn't listed.", "local_modes": [{"r²SCAN_wavenumber_cm⁻¹": 1285, "degeneracy": 1, "lies": "59% above the host's phonon bands", "motion": "It mainly stretches O#2–N#1.", "shares_of_its_kinetic_energy": {"N#1": 0.57, "O#2": 0.36, "O#3": 0.06}, "moves_for_a_longest_of_1": {"N#1": "-0.53 -0.31 0.79", "O#2": "0.22 0.47 -0.53", "O#3": "0.19 -0.20 -0.12"}, "changes_of_bonds_with_those_moves": {"N#1–O#2": 1.62, "N#1–O#3": 0.43, "N#1–Zr#4": -0.9, "N#1–Zr#5": 0.82}, "isotopes_in_r²SCAN": [{"change": "¹⁵N in place of ¹⁴N at N#1", "wavenumber_cm⁻¹": 1260, "shift_cm⁻¹": -24.4}, {"change": "¹⁸O in place of ¹⁶O at O#2", "wavenumber_cm⁻¹": 1260, "shift_cm⁻¹": -24.9}], "by_method_cm⁻¹": {"r²SCAN": 1285, "HSE06": 1412, "PBEsol": 1258, "RPBE": 1236}, "methods'_range_as_%_of_their_mean": 13.6}, {"r²SCAN_wavenumber_cm⁻¹": 1207, "degeneracy": 1, "lies": "50% above the host's phonon bands", "motion": "It mainly stretches O#3–N#1.", "shares_of_its_kinetic_energy": {"N#1": 0.63, "O#3": 0.31, "O#2": 0.04}, "moves_for_a_longest_of_1": {"N#1": "-0.42 0.90 0.03", "O#2": "0.01 -0.21 0.11", "O#3": "0.35 -0.54 -0.14"}, "changes_of_bonds_with_those_moves": {"N#1–O#2": -0.74, "N#1–O#3": 1.64, "N#1–Zr#4": -0.39, "N#1–Zr#5": 0.4}, "isotopes_in_r²SCAN": [{"change": "¹⁵N in place of ¹⁴N at N#1", "wavenumber_cm⁻¹": 1181, "shift_cm⁻¹": -25.6}, {"change": "¹⁸O in place of ¹⁶O at O#3", "wavenumber_cm⁻¹": 1185, "shift_cm⁻¹": -21.7}], "by_method_cm⁻¹": {"r²SCAN": 1207, "HSE06": 1344, "PBEsol": 1193, "RPBE": 1155}, "methods'_range_as_%_of_their_mean": 15.4}, {"r²SCAN_wavenumber_cm⁻¹": 883, "degeneracy": 1, "lies": "9% above the host's phonon bands", "shares_of_its_kinetic_energy": {"O#2": 0.45, "O#3": 0.41, "N#1": 0.12}, "moves_for_a_longest_of_1": {"N#1": "0.36 -0.03 -0.42", "O#2": "-0.39 0.92 -0.02", "O#3": "-0.05 -0.82 0.50"}, "changes_of_bonds_with_those_moves": {"N#1–O#2": 0.22, "N#1–O#3": 0.31, "N#1–Zr#4": 0.56, "N#1–Zr#5": -0.51}, "isotopes_in_r²SCAN": [{"change": "¹⁵N in place of ¹⁴N at N#1", "wavenumber_cm⁻¹": 879, "shift_cm⁻¹": -3.8}], "by_method_cm⁻¹": {"r²SCAN": 883, "HSE06": 911, "PBEsol": 856, "RPBE": 851}, "methods'_range_as_%_of_their_mean": 6.8}], "light_atoms_in_r²SCAN": [{"atom": "N#1", "neighbours_Å": {"O#2": 1.261, "O#3": 1.276, "Zr#4": 2.459, "Zr#5": 2.692}, "principal_axes": [{"axis": "-0.56 -0.30 0.77", "force_constant_eV/Å²": 54.5, "own_wavenumber_cm⁻¹": 1028, "quartiles_cm⁻¹": [390, 1280, 1280]}, {"axis": "-0.43 0.90 0.04", "force_constant_eV/Å²": 49.5, "own_wavenumber_cm⁻¹": 981, "quartiles_cm⁻¹": [300, 1210, 1210]}, {"axis": "0.71 0.31 0.63", "force_constant_eV/Å²": 10.6, "own_wavenumber_cm⁻¹": 453, "quartiles_cm⁻¹": [360, 460, 540]}]}], "bonds_by_method_Å": {"mean from N#1 to O#2 and O#3": {"r²SCAN": 1.268, "HSE06": 1.248, "PBEsol": 1.275, "RPBE": 1.283}}, "host_crystal": {"primitive_cell_Å": ["5.1534 0.0000 -0.0098", "0.0000 5.2249 0.0000", "-0.8617 0.0000 5.2606"], "supercell_matrices": {"72 sites": [[-1, 1, 1], [-1, -1, 1], [1, 0, 2]]}}, "run_times": ["r²SCAN relaxation, force constants and local modes, in VASP, in the small cell (73 atoms): 2,765 s on 16 vCPUs (Intel Xeon).", "HSE06 relaxation and displacements, in VASP, in the small cell (73 atoms): 3,363 s on 32 vCPUs (AMD EPYC).", "PBEsol relaxation and displacements, in VASP, in the small cell (73 atoms): 569 s on 16 vCPUs (AMD EPYC).", "RPBE relaxation and displacements, in VASP, in the small cell (73 atoms): 618 s on 16 vCPUs (AMD EPYC).", "r²SCAN single point at another spin, in VASP, in the small cell (73 atoms): 280 s on 16 vCPUs (AMD EPYC)."]}